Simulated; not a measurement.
{"formula": "KHg2Br5", "space_group": "P2_1/m", "property": "Bader charges", "method": {"name": "r²SCAN+rVV10, with Bader's analysis of the density", "program": "our DFT code", "known_error": "In our tests on over 100 crystals, our DFT code's and VASP's mean charges of an element differed by 0.01 e in the median, and by about 0.3 e at most, in perchlorates, where our DFT code's match a calculation with all the electrons."}, "notes": ["Sites are numbered by element in the order of the structure's list, and are given only where an element's atoms differ by 0.05 e or more.", "A Bader charge is not an oxidation state: in a salt it's usually smaller, and in an alloy it also counts how the atoms share the space.", "Our own script averages the atoms' charges, and gives any maximum of the density on a bond between two like atoms of a non-metal or metalloid to those atoms.", "The values leave out spin–orbit coupling.", "The remaining notes are on the crystal's structure and ground state.", "The gap of a halide in r²SCAN+rVV10 is typically 25 to 35% too narrow, by our tests."], "structure": {"cell": {"a": 8.347, "b": 6.066, "c": 10.795, "beta": 106.18}, "sites": [["K", "2e", 0.0621, 0.25, 0.2659], ["Hg", "2e", 0.5526, 0.25, 0.8785], ["Hg", "2e", 0.6368, 0.25, 0.4347], ["Br", "2e", 0.2544, 0.25, 0.8665], ["Br", "2e", 0.3929, 0.25, 0.5609], ["Br", "2e", 0.4505, 0.25, 0.2022], ["Br", "2e", 0.8582, 0.25, 0.9235], ["Br", "2e", 0.9295, 0.25, 0.579]], "relaxed_in": "r²SCAN+rVV10", "starting_structure": "a guess, made by putting other elements into another crystal's structure, and relaxing or resizing it with learned potentials"}, "values": {"mean_charges_e": {"K": 0.89, "Hg": 0.69, "Br": -0.45}, "charges_of_unlike_sites_e": {"Br1": -0.39, "Br2": -0.53, "Br3": -0.46, "Br4": -0.42, "Br5": -0.47}, "mean_basin_volumes_Å3": {"K": 24.6, "Hg": 25.0, "Br": 37.2}}, "ground_state": {"method": "r²SCAN+rVV10", "program": "our DFT code", "energy_above_hull_meV_per_atom": 29, "magnetic_order": "none"}, "run_times": {"this_property": ["Our DFT code, r²SCAN+rVV10 single point with Bader charges (16 atoms, 72 k-points): 23 s on 16 vCPUs (Intel Xeon)."]}}